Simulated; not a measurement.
{"formula": "Hf3Ir2Si3", "space_group": "Cmcm", "property": "Bader charges", "method": {"name": "r²SCAN, with Bader's analysis of the density", "program": "our DFT code", "known_error": "In our tests on over 100 crystals, our DFT code's and VASP's mean charges of an element differed by 0.01 e in the median, and by about 0.3 e at most, in perchlorates, where our DFT code's match a calculation with all the electrons."}, "notes": ["Sites are numbered by element in the order of the structure's list, and are given only where an element's atoms differ by 0.05 e or more.", "A Bader charge is not an oxidation state: in a salt it's usually smaller, and in an alloy it also counts how the atoms share the space.", "Our own script averages the atoms' charges, and gives any maximum of the density on a bond between two like atoms of a non-metal or metalloid to those atoms.", "Electrons between the atoms, as in an electride, count as an atom's unless the density has a maximum there.", "The values leave out spin–orbit coupling."], "structure": {"cell": {"a": 3.923, "b": 10.271, "c": 12.857}, "sites": [["Hf", "4c", 0, 0.1404, 0.25], ["Hf", "8f", 0, 0.4299, 0.119], ["Ir", "8f", 0, 0.2783, 0.5838], ["Si", "4c", 0, 0.844, 0.25], ["Si", "8f", 0, 0.1019, 0.0421]], "relaxed_in": "r²SCAN", "starting_structure": "a guess, made by putting other elements into another crystal's structure, and relaxing or resizing it with learned potentials"}, "values": {"mean_charges_e": {"Hf": 1.57, "Ir": -1.97, "Si": -0.25}, "charges_of_unlike_sites_e": {"Si1": -0.91, "Si2": 0.08}, "mean_basin_volumes_Å3": {"Hf": 14.0, "Ir": 21.8, "Si": 14.6}}, "ground_state": {"method": "r²SCAN", "program": "our DFT code", "energy_above_hull_meV_per_atom": 46, "magnetic_order": "none"}, "run_times": {"this_property": ["Our DFT code, r²SCAN single point with Bader charges (16 atoms, 450 k-points): 17 s on 16 vCPUs (AMD EPYC)."]}}